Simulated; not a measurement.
{"formula": "Gd2NF3", "space_group": "C2/m", "property": "effective masses", "method": {"name": "r²SCAN without spin–orbit coupling or phonons, as the bare bands' conductivity masses, averaged over each edge's carriers at 300 K", "program": "The DFT code and BoltzTraP2 26.3.1"}, "notes": ["A carrier's mass is the harmonic mean over directions.", "The distance to the next band is the least at one k-point, among the states within 0.1 eV of the edge.", "Spin–orbit coupling on its heavy atoms can change the masses markedly.", "The moments are held in their order, which a real crystal may have lost at 300 K. Another order, even of nearly the same energy, can halve or double a heavy mass.", "Values are capped at 50 mₑ. A heavier mass is only rough, and the interpolation's noise can make it far too light.", "The remaining notes are on the crystal's structure and ground state.", "The gap of a halide in r²SCAN is typically 25 to 35% too narrow, by our tests.", "r²SCAN can choose the wrong magnetic order, or give one to a crystal that really has none."], "caution": "Some of these results are doubtful; see the notes after them.", "structure": {"cell": {"a": 13.289, "b": 3.89, "c": 6.801, "beta": 99.84}, "sites": [["Gd", "4i", 0.1059, 0, 0.3859], ["Gd", "4i", 0.3775, 0, 0.1476], ["N", "4i", 0.0659, 0, 0.6977], ["F", "4i", 0.2004, 0, 0.0954], ["F", "4i", 0.3137, 0, 0.4699], ["F", "4i", 0.4312, 0, 0.8307]], "relaxed_in": "r²SCAN", "starting_structure": "a guess, made by putting other elements into another crystal's structure, and relaxing or resizing it with learned potentials"}, "values": {"electron_mass_mₑ": 16, "electron_masses_by_direction_mₑ": {"along b": 11, "at 2° from the normal to the ab plane": 16, "at 2° from a": 30}, "electron_density_of_states_mass_mₑ": 7.1, "effective_density_of_conduction_states_at_300_K_per_cm3": 4.7e+20, "distance_to_the_next_conduction_band_of_its_spin_eV": 0.0, "hole_mass_mₑ": 2.5, "hole_masses_by_direction_mₑ": {"along b": 0.91, "along c": 14, "normal to the bc plane": "over 50"}, "hole_density_of_states_mass_mₑ": 6.7, "effective_density_of_valence_states_at_300_K_per_cm3": 4.4e+20, "distance_to_the_next_valence_band_of_its_spin_eV": 0.0}, "ground_state": {"method": "r²SCAN", "program": "dft", "energy_above_hull_meV_per_atom": 0, "magnetic_order": "antiferromagnetic", "kind_of_order_is_decided_in_this_method": false}, "notes_on_the_results": {"notes": ["Holes: 0.91 mₑ along b, 13.5 along c and 700 normal to the bc plane, with a harmonic mean of 2.54. Their density-of-states mass, with all bands and valleys, is 6.70 mₑ. At the edge's own wavevector, the next band of its spin lies 0.05 eV lower. Among the states within 0.1 eV of the edge, that vertical distance falls to zero.", "The magnetic cell is twice as large as the crystal's primitive cell. That folds the bands, so the next band can be the same one, brought from another wavevector.", "The remaining notes are on the crystal's structure and ground state.", "The magnetic order is undecided, since the lowest states are too close to rank with confidence.", "The gap depends on the order: in r²SCAN and on the same k-points, another state, with a net moment of 7.0 μB per formula unit, has a gap that is 0.09 eV narrower."], "on_the_method": {"known_error": "We have no test on magnets or on bands as narrow as its electrons', whose masses depend strongly on the functional, and whose real carriers often hop as small polarons."}}, "run_times": {"this_property": ["r²SCAN single point with band energies, 6 runs (24 atoms, 120 k-points, spin-polarised): from 14 s (bands at 1 k-point) to 4.9 min (bands at 320 k-points) on 16 vCPUs, summing to 12 min.", "BoltzTraP2, band interpolation and Boltzmann transport (24 atoms, 46 bands, 257 irreducible k-points): 18 s on 4 vCPUs (AMD EPYC).", "Together these used 3.2 vCPU-hours."]}}